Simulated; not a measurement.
{"interface": "coincidence interface of Mo(110) with O-terminated α-quartz SiO2(0001)", "series": ["Clean interfaces of Mo(110) with liners and caps", "Clean interfaces of conductors with O-terminated α-quartz SiO2(0001)"], "method": "Plane-wave PAW r²SCAN in our DFT code, at 0 K, with a smooth cutoff centred on 540 eV. The cell is a superlattice of 203 atoms and 119 Å², with no vacuum. The wire, Mo, has its own lattice, and its partner is strained to fit. The atoms and the period were relaxed with 3×2 k-points in the plane and 0.25 eV of Gaussian smearing. The works are from single points with 5×4 k-points and 0.2 eV, extrapolated to no smearing, each with a search for lower electronic states, magnetic ones included. The superlattice's k-points are staggered along z on purpose, for which our DFT code can warn of an asymmetric mesh. A parted cell has 13 Å of vacuum and a dipole correction, and was shaken and relaxed, with the atoms at the superlattice's second interface held. No reconstruction of a bare face was searched for. r²SCAN+rVV10, PBEsol and RPBE are single points on those structures, scaled to their own volumes of Mo.", "search": "The learned potentials PET-MAD-XS and PET-MAD proposed forms of a slab, in two independent searches. They made 108 relaxations and 96 short anneals, over translations of one crystal and over the number of Mo atoms at the interface. DFT's low forms then had 12 anneals of 20 ps on another learned potential. The orientation and the partner's termination were chosen, and not searched. The interface was kept sharp, so mixing and reaction weren't tried. r²SCAN relaxed 15 of the forms. The lowest (on the finer mesh, where several were close), or a more symmetric one within 0.03 eV of it, was closed into the superlattice, whose second interface is as cut. That was relaxed again when shaken, and with the potential's likeliest vacancies and extra Mo atoms. Nothing there was over 0.05 eV lower. The runs and times of that search and relaxation aren't given here.", "known_errors": "On the same structures of nine interfaces with small repeats and no magnetic metal, two of them with compound wires, VASP's r²SCAN (with rVV10 for one), on other k-points, gave works of separation within 0.05 J/m², and within 1.4%, of our DFT code's. In 12 interfaces with elemental wires that were drawn at random, and in five on SiO2, further anneals of twice the length, from another seed, found no form over 0.05 eV lower. No conductor's thickness was tested. A real liner is often amorphous, off its formula, oxidised or mixed with the wire, and a small cell has no widely spaced misfit dislocations.", "lab_check": "This sort missed its lab check, of works of adhesion. Differences between pairs were off by 1.35 J/m², or 143% of their measured size. Ours was the weakest of the one to three interfaces that we calculated for a pair. Those are at 0 K, and their bare faces can be far more reactive than real ones, while most measurements were made hot.", "doubts": ["The partner is strained by up to 4.3%, which a thick film wouldn't be.", "Some of these results are doubtful; see the notes after them."], "works": {"about": "The work of adhesion parts the two materials, and leaves a perfect face of Mo, for which any atoms come from or go to its bulk. Where the interface had moved the partner's atoms far, its face was also relaxed as cut, and the lower one counts. The work of separation leaves each face with the atoms that it had at the interface, in the nearest minimum, which needn't be their lowest. The last work parts the wire itself, and leaves its 16 nearest atoms in the cell on the partner, in the nearest minimum.", "work_of_adhesion_J_m2": {"r²SCAN": 6.02, "r²SCAN+rVV10": 6.42, "PBEsol": 5.83, "RPBE": 4.91}, "work_of_parting_within_the_wire_J_m2": {"r²SCAN": 5.9, "r²SCAN+rVV10": 6.5, "PBEsol": 6.3, "RPBE": 5.25}, "bonds_that_the_partners_bare_face_formed_in_r²SCAN_A": {"O-O": [1.61, 1.62, 1.62, 1.62, 1.62, 1.62]}}, "r²SCAN": {"surface_cells_of_wire_and_partner": [17, 6], "angle_between_their_shortest_lattice_vectors_deg": 4.7, "wire_strain_percent": 0, "partner_principal_strains_percent": [-0.9, -4.3], "wire_thickness_A": 12.6, "partner_thickness_A": 11.2, "wire_atoms_in_a_full_layer": 17, "wire_atoms_added_at_the_interface": -1, "wires_outer_layers": [{"atoms": 16, "spacing_from_the_partners_first_layer_A": 1.59}], "pairs_across_the_interface": {"Mo-O": {"shortest_A": 2.06, "within_2.64_A": {"pairs_per_nm2": 23.5, "mean_A": 2.2}}, "Mo-Si": {"shortest_A": 2.78, "within_3.18_A": {"pairs_per_nm2": 8.4, "mean_A": 3.01}}}, "layers": {"the wire's first layer": {"Mo": {"atoms": 16, "bader_charge_e": 0.43, "range_of_heights_A": 0.31}}, "the partner's first layer": {"O": {"atoms": 6, "bader_charge_e": -1.47, "range_of_heights_A": 0.38}}, "the wire's middle": {"Mo": {"atoms": 34, "bader_charge_e": 0.01}}, "the partner's middle": {"O": {"atoms": 24, "bader_charge_e": -1.68}, "Si": {"atoms": 6, "bader_charge_e": 3.37}}}, "work_functions_of_the_bare_faces_eV": {"wire": 4.59}, "sum_of_the_sizes_of_the_atoms_moments_muB": {"joined": 0.0, "parted between the materials": 0.0, "parted within the wire": 11.4}}, "structure": {"about": "The superlattice's repeat, relaxed in r²SCAN, in Å. The interface is at z = 11.90, with the wire below it, and x is the wire's [-111].", "cell": [[5.457, -7.718, 0.0], [11.824, 5.145, 0.0], [0.071, -0.825, 23.797]], "atoms": ["Mo 5.784 -3.895 0.016", "Mo 11.215 3.799 0.036", "Mo 3.054 -3.817 0.085", "Mo 13.970 -3.720 0.101", "Mo 6.553 1.474 0.104", "Mo 7.526 -1.427 0.109", "Mo 6.526 -6.455 0.142", "Mo 8.353 -3.861 0.152", "Mo 12.087 1.397 0.153", "Mo 13.032 -1.179 0.173", "Mo 2.118 -1.337 0.177", "Mo 5.694 0.047 2.143", "Mo 8.487 0.022 2.156", "Mo 3.030 0.016 2.202", "Mo 11.164 0.044 2.206", "Mo 10.265 2.609 2.209", "Mo 5.700 -7.678 2.210", "Mo 12.079 -2.537 2.210", "Mo 7.567 2.585 2.214", "Mo 13.942 0.023 2.227", "Mo 7.557 -5.137 2.229", "Mo 3.959 -2.557 2.230", "Mo 6.615 -2.526 2.245", "Mo 9.391 -2.576 2.249", "Mo 10.262 -5.084 2.251", "Mo 4.813 -5.114 2.255", "Mo 13.028 2.603 2.265", "Mo 14.853 -2.543 2.283", "Mo 6.658 1.305 4.440", "Mo 7.538 -1.252 4.442", "Mo 9.367 1.309 4.448", "Mo 11.200 -3.845 4.452", "Mo 10.274 -1.260 4.452", "Mo 3.927 1.311 4.456", "Mo 2.098 -1.255 4.462", "Mo 13.915 -3.828 4.463", "Mo 4.832 -1.256 4.464", "Mo 8.446 -3.818 4.466", "Mo 12.098 1.303 4.467", "Mo 15.738 -1.257 4.468", "Mo 13.009 -1.260 4.474", "Mo 6.650 -6.410 4.475", "Mo 11.194 3.873 4.479", "Mo 3.012 -3.827 4.483", "Mo 5.737 -3.849 4.483", "Mo 9.370 -2.553 6.673", "Mo 10.280 -5.124 6.675", "Mo 12.101 -2.540 6.681", "Mo 11.188 0.033 6.683", "Mo 8.461 0.033 6.684", "Mo 7.554 2.591 6.687", "Mo 10.284 2.602 6.687", "Mo 5.737 -7.674 6.689", "Mo 3.918 -2.561 6.689", "Mo 3.003 0.026 6.689", "Mo 5.731 0.024 6.692", "Mo 13.019 2.595 6.697", "Mo 14.843 -2.545 6.700", "Mo 13.923 0.025 6.700", "Mo 4.829 -5.115 6.701", "Mo 7.557 -5.124 6.702", "Mo 6.637 -2.546 6.702", "Mo 11.195 3.890 8.881", "Mo 4.826 -1.264 8.888", "Mo 10.264 -1.237 8.898", "Mo 13.055 -1.292 8.904", "Mo 11.205 -3.862 8.906", "Mo 2.098 -1.259 8.907", "Mo 13.913 -3.834 8.916", "Mo 8.421 -3.808 8.918", "Mo 7.561 -1.262 8.926", "Mo 6.661 -6.382 8.932", "Mo 12.105 1.331 8.940", "Mo 2.995 -3.850 8.944", "Mo 6.655 1.298 8.946", "Mo 9.355 1.324 8.949", "Mo 3.911 1.298 8.954", "Mo 15.759 -1.248 9.005", "Mo 5.715 -3.836 9.022", "Mo 12.070 -2.541 10.950", "Mo 10.267 2.748 10.952", "Mo 5.746 -0.109 10.960", "Mo 9.402 -2.573 10.966", "Mo 5.789 -7.686 11.030", "Mo 11.308 -0.134 11.051", "Mo 3.864 -2.503 11.054", "Mo 10.160 -4.969 11.104", "Mo 12.987 2.626 11.128", "Mo 3.040 0.012 11.143", "Mo 15.014 -2.503 11.169", "Mo 13.749 -0.032 11.210", "Mo 6.472 -2.589 11.213", "Mo 7.708 -5.055 11.234", "Mo 8.477 0.195 11.257", "Mo 7.510 2.402 11.263", "O 13.162 -3.414 12.502", "O 2.577 -3.530 12.507", "O 7.084 -6.692 12.519", "O 8.346 -1.757 12.569", "O 11.475 2.501 12.677", "O 4.555 0.147 12.702", "O 10.087 0.287 12.712", "O 11.387 -5.379 12.794", "O 14.315 -1.203 12.826", "O 16.646 -2.453 12.844", "O 4.844 -2.580 12.868", "O 7.115 -3.943 12.882", "Si 10.816 1.398 13.659", "Si 13.597 -2.376 13.694", "Si 5.334 1.137 13.729", "Si 3.702 -3.337 13.730", "Si 7.976 -2.849 13.738", "Si 6.113 -7.281 13.765", "O 4.233 -4.730 14.299", "O 1.528 -0.804 14.301", "O 9.276 -3.479 14.469", "O 11.989 0.672 14.496", "O 6.527 0.381 14.528", "O 12.349 -1.902 14.596", "O 14.641 -3.100 14.680", "O 9.770 2.047 14.689", "O 9.726 -6.031 14.817", "O 7.079 -2.167 14.885", "O 3.093 -2.632 15.041", "O 5.786 -6.495 15.137", "Si 11.890 -0.619 15.459", "Si 9.220 3.274 15.566", "Si 9.480 -4.635 15.592", "Si 2.064 -1.540 15.627", "Si 6.753 -0.780 15.636", "Si 4.775 -5.350 15.677", "O 10.391 -0.853 15.980", "O 13.204 -4.865 16.043", "O 12.626 2.951 16.396", "O 8.162 -4.754 16.487", "O 5.420 -1.001 16.490", "O 10.720 -4.317 16.555", "O 15.385 -0.750 16.593", "O 5.598 -4.321 16.613", "O 7.944 -0.393 16.651", "O 2.859 -0.615 16.693", "O 12.810 -0.328 16.731", "O 10.131 3.595 16.850", "Si 12.158 -4.552 17.223", "Si 9.412 -0.672 17.248", "Si 6.943 -4.478 17.496", "Si 11.590 3.488 17.517", "Si 4.236 -0.746 17.538", "Si 14.180 -0.244 17.553", "O 12.572 -3.184 17.964", "O 5.724 -7.954 18.052", "O 2.547 -3.880 18.080", "O 9.492 -2.019 18.145", "O 9.826 0.586 18.171", "O 6.732 1.936 18.273", "O 4.491 0.629 18.355", "O 7.171 -3.128 18.360", "O 6.857 -5.697 18.530", "O 4.194 -1.961 18.596", "O 11.497 2.509 18.784", "O 14.037 -1.192 18.844", "Si 8.500 -2.739 19.206", "Si 6.328 -7.035 19.222", "Si 5.755 1.099 19.255", "Si 13.196 -2.495 19.273", "Si 3.367 -3.163 19.277", "Si 10.594 1.325 19.382", "O 9.080 -4.085 19.867", "O 6.423 -0.207 19.912", "O 4.308 -4.265 19.954", "O 14.274 -3.447 19.980", "O 2.091 0.002 20.039", "O 11.624 0.366 20.150", "O 5.142 -6.722 20.265", "O 11.991 -2.163 20.303", "O 2.418 -2.540 20.434", "O 8.295 -1.745 20.438", "O 9.531 1.862 20.476", "O 10.877 -5.704 20.518", "Si 4.750 -5.365 21.050", "Si 14.433 -4.506 21.163", "Si 9.758 -4.763 21.165", "Si 7.183 -0.858 21.177", "Si 2.404 -1.099 21.179", "Si 11.639 -0.856 21.191", "O 5.997 -4.754 21.860", "O 3.795 -0.825 22.001", "O 10.261 -0.913 22.048", "O 13.099 -4.702 22.053", "O 8.819 -5.686 22.134", "O 15.426 -0.641 22.136", "O 6.356 -1.849 22.181", "O 10.444 -3.688 22.190", "O 7.822 0.232 22.216", "O 15.497 -3.927 22.317", "O 12.775 -0.671 22.337", "O 1.242 -1.097 22.351", "Mo 4.045 0.528 23.634", "Mo 9.430 0.331 23.659", "Mo 4.849 -1.978 23.664", "Mo 10.178 -2.174 23.694", "Mo 15.739 -2.065 23.728", "Mo 11.429 -4.634 23.792"]}, "notes_on_the_results": {"doubts": ["Every layer of the partner has left its own lattice, by 0.21 Å or more, so the values are for that distorted crystal.", "The bare, oxygen-rich face pairs its oxygens in ways that differ from case to case, and the lowest wasn't searched for, so its works may be high.", "For the cell that is parted in the wire our DFT code warned of lost_moment (in PBEsol and RPBE) and unconfirmed_state (in r²SCAN)."]}, "run_times": ["r²SCAN relaxation of a bulk crystal, in our DFT code, 2 runs (2 to 9 atoms): 8 to 9 s each on 8 vCPUs (AMD EPYC).", "r²SCAN single point, in our DFT code, 7 runs (203 to 204 atoms): 70 to 427 s each on one H200.", "r²SCAN+rVV10 relaxation of a bulk crystal, in our DFT code (2 atoms): 9 s on 8 vCPUs (AMD EPYC).", "r²SCAN+rVV10 single point, in our DFT code, 5 runs (203 to 204 atoms): 62 to 331 s each on one H200.", "PBEsol relaxation of a bulk crystal, in our DFT code (2 atoms): 8 s on 8 vCPUs (AMD EPYC).", "PBEsol single point, in our DFT code, 4 runs (203 to 204 atoms): 44 to 114 s each on one H200.", "RPBE relaxation of a bulk crystal, in our DFT code (2 atoms): 8 s on 8 vCPUs (AMD EPYC).", "RPBE single point, in our DFT code, 5 runs (203 to 204 atoms): 39 to 153 s each on one H200.", "r²SCAN relaxation, in our DFT code, 6 runs (203 to 204 atoms): 31 to 64 s each on one H200.", "PBEsol single point, in our DFT code (203 atoms): 144 s on one H100."]}